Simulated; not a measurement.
{"formula": "BaCa2Ge3O9", "space_group": "P-1", "property": "band gap", "method": {"name": "HSE06, without phonons or spin–orbit coupling, but for the values that name the coupling", "program": "dft"}, "notes": ["Coordinates of k are in the reciprocal axes of the conventional cell."], "values": {"band_gap_eV": 5.13, "gap_type": "indirect, but nearly direct", "valence_top_at": "zone-boundary point k = (0.5, 0.5, 0)", "conduction_bottom_at": "Γ", "least_direct_gap_eV": 5.15, "least_direct_gap_at": "Γ", "band_gap_with_spin_orbit_eV": 5.13}, "structure": {"cell": {"a": 6.88, "b": 6.931, "c": 9.813, "alpha": 87.72, "beta": 69.62, "gamma": 78.17}, "sites": [["Ba", "2i", 0.1725, 0.4528, 0.1478], ["Ca", "2i", 0.2175, 0.9437, 0.8264], ["Ca", "2i", 0.2884, 0.2105, 0.4818], ["Ge", "2i", 0.2163, 0.736, 0.4865], ["Ge", "2i", 0.2977, 0.944, 0.1855], ["Ge", "2i", 0.3759, 0.4141, 0.7723], ["O", "2i", 0.0018, 0.6535, 0.599], ["O", "2i", 0.1223, 0.865, 0.3514], ["O", "2i", 0.1533, 0.0242, 0.0751], ["O", "2i", 0.208, 0.6139, 0.8775], ["O", "2i", 0.2344, 0.2644, 0.7273], ["O", "2i", 0.3386, 0.8766, 0.5592], ["O", "2i", 0.4082, 0.5266, 0.3786], ["O", "2i", 0.4196, 0.1157, 0.2275], ["O", "2i", 0.4823, 0.714, 0.1142]], "relaxed_in": "r²SCAN", "starting_structure": "a guess, made by putting other elements into another crystal's structure, and relaxing or resizing it with learned potentials"}, "ground_state": {"method": "r²SCAN", "program": "dft", "energy_above_hull_meV_per_atom": 0, "band_gap_eV": 4.03, "magnetic_order": "none"}, "notes_on_the_results": {"notes": ["Spin–orbit coupling doesn't change the gap in r²SCAN on this structure, and so is taken not to change HSE06's."], "on_the_method": {"known_error": "In our tests on crystals other than halides to which it gave 4 to 6 eV, HSE06 missed 14 measured band gaps by 0.4 eV on average, nearly always too narrow, and 28 edges of absorption by as much, either way."}}, "run_times": {"this_property": ["HSE06 single point with band energies (30 atoms, 18 k-points, bands at 6 k-points): 43 s on 16 vCPUs (AMD EPYC).", "r²SCAN+SOC single point with band energies (30 atoms, 24 k-points, with a search for the band edges over many further k-points): 50 s on 16 vCPUs (AMD EPYC).", "Together these used 25 vCPU-minutes.", "Of these, the runs added for a study of the band edges with spin–orbit coupling (methods run: r²SCAN+SOC) used 13 vCPU-minutes.", "A calculation may also rest on runs that weren't added for it."]}}